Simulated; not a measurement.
{"reaction": "PtCl2(CO)2 + HCOOH → Pt(HCOO)Cl(CO)2 + HCl", "what": "Protolysis in the gas: the HCOO of HCOOH takes the place of Cl on Pt, and that leaves with its H.", "abbreviations": {"HCOO": "formate"}, "about": "One reaction of two uncharged molecules in the gas. The first is a precursor for atomic layer or chemical vapour deposition, a fragment of one or the product of its earlier exchanges, and the other a co-reactant, etchant, by-product or radical that it may meet. Such reactions run where doses overlap, and are only analogues of those on a surface. The reaction was listed by rule, so the same pair may react faster in another way, and its molecules may never have been made. Each is taken as a monomer, though some, such as BH3 and many of Al's, dimerise. Formulas show which atoms are joined, and no multiple bonds.", "method": {"program": "PySCF 2.15.1, in Gaussian basis sets with density fitting. Elements beyond Kr have scalar-relativistic core potentials, and lighter ones no relativity.", "search": "The learned potential OrbMol-v2 searched each molecule's shapes, conformers and spins. It sought the path from random guesses with the bonds half made, and by drawing the free molecules together, and followed each saddle down on both sides. Isomers of one complex are taken to interconvert freely.", "structures": "The lowest few forms of each molecule and the lowest path's saddles were relaxed in ωB97X-D3(BJ), in def2-TZVP with def2-SVP on C and H. So were that path's intermediates, and the reactants' complex and the deepest one where the potential binds them by over 34 kJ/mol, in one whole spin. That functional also gave the harmonic vibrations (by finite differences), the dipoles, the Mayer bond orders and the Hirshfeld charges, whose free atoms are spherical, spin-restricted Hartree–Fock ones.", "energies": "Single points on those structures in def2-TZVPD, with no counterpoise correction. ωB97M-V is the main method, and each molecule has the spin that is lowest in it. Open shells are unrestricted, and so is a singlet saddle, pair's complex or molecule with a partly filled d shell, where ωB97X-D3(BJ) finds that lower. Those states were tested for stability only in that functional, from which the others start. The d⁰ molecules of Cr, Ru and Os were tested too, unless a doubt says otherwise, but are taken as open shells only where all four functionals prefer that by 8 kJ/mol or more, since exact exchange favours it. Other singlet molecules are restricted and untested. r²SCAN has no exact exchange, and usually puts barriers too low. Spin–orbit coupling is left out, but for the levels of free O, OH and halogen atoms, which are from separate first-order PBE0 runs in our DFT code.", "CCSD(T)": "On restricted Hartree–Fock orbitals with a frozen core, in def2-TZVPP, plus MP2's change on going to def2-QZVPP. It isn't extrapolated to a complete basis. Transition metals' outer s and p shells, and the d shells of Ga to Br and In to I, are correlated in these valence bases with no counterpoise correction, which overbinds their saddles and complexes (by up to 26 kJ/mol, or 39%, in a few tests in MP2).", "thermal_terms": "Ideal gases at 1 bar, of rigid rotors with unscaled harmonic vibrations, each in one conformer. The entropy of modes under about 100 cm⁻¹ is damped by Grimme's formula. All the methods share these terms.", "rates": "Transition-state theory from the free reactants over each saddle, with Eckart's tunnelling. That is in series with their meeting, as hard spheres 5 Å across, and with the products' parting, by detailed balance with such a meeting (or for a single product, with its falling apart at kT/h). They're forward rates, in the limit of high pressure, with any complex in a steady state. An error of 10 kJ/mol changes one eightfold at 300 °C. The shared entropies' error can be tenfold too, and isn't in the spread."}, "known_errors": ["Against measurements on small molecules, ωB97M-V missed three of our five marks. Its reaction enthalpies are off by 7 kJ/mol on average (8%) in 27 cases with no transition metal, which passed, and by 20 (24%) in 14 with one, which missed. Its 16 rates of abstraction are off threefold on average, which passed. Its 12 other rates are off twentyfold, and their changes between like cases by 106%, which missed. The worst are its only two of transition metals: Ti(NMe2)4 with NH3 is ten million times too slow, for no known reason, and Fe(CO)4 with H2, which changes spin, 20,000 times too fast. Its 20 activation energies are off by 7 kJ/mol (42%), which missed. In that order CCSD(T), which lacks that Ti case, is off by 6%, 16%, elevenfold, eightfold and 21%. Four more cases have no calculated rate. Nearly all the rates are of silanes and germanes, and none is of Mo, W, Ru, Rh or Ir, nor of an exchange between centres, a silylation, an addition to an oxo or a transfer of O.", "In 47 random cases with a rate, most of them small, a separate search from other random starts gave one over ten times higher in 1 (2%), by 300,000 times, and over ten times lower in 2.", "DFT refines only the potential's lowest saddle for a stage, unless that fails. "], "molecules": {"PtCl2(CO)2": {"spin": "singlet", "reacting_bonds": ["Pt–Cl 2.28 Å, order 0.81"], "charges_e": ["Pt +0.33"], "dipole_D": 5.68, "symmetry_number": 2}, "HCOOH": {"spin": "singlet", "reacting_bonds": ["H–O 0.97 Å, order 0.95"], "dipole_D": 1.52, "symmetry_number": 1}, "Pt(HCOO)Cl(CO)2": {"spin": "singlet", "reacting_bonds": ["Pt–O 2.01 Å, order 0.54; summed over that group's 2 donor atoms, 0.57"], "charges_e": ["Pt +0.37"], "dipole_D": 2.5, "symmetry_number": 1}, "HCl": {"spin": "singlet", "reacting_bonds": ["H–Cl 1.28 Å, order 0.99"], "dipole_D": 1.26, "symmetry_number": 1}}, "reaction_enthalpy_at_298_K_kJ_mol": {"ωB97M-V": 31.7, "PW6B95-D3(BJ)": 32.8, "PBE0-D3(BJ)": 30.2, "r²SCAN-D4": 19.3, "CCSD(T)": 32.1, "range": "13.5 kJ/mol, 46% of their mean size", "signs": "agree"}, "of_which_zero_point_kJ_mol": -10.3, "reaction_entropy_at_298_K_J_mol_K": -28.6, "ωB97M-V_reaction_free_energy_at_1_bar_kJ_mol": {"100 °C": 42.6, "200 °C": 45.6, "300 °C": 48.5, "400 °C": 51.3}, "paths": [{"whole_spin": "singlet", "tries": 256, "path": "The lowest found. A lower one may exist.", "stages": [{"saddle_between": "the reactants' complex and the products' complex, by descents in DFT", "imaginary_mode_cm-1": "62i", "enthalpy_over_the_free_reactants_at_298_K_kJ_mol": {"ωB97M-V": 35.0, "PW6B95-D3(BJ)": 42.7, "PBE0-D3(BJ)": 34.1, "r²SCAN-D4": 25.1, "CCSD(T)": 37.2, "range": "17.6 kJ/mol, 51% of their mean size", "signs": "agree"}, "of_which_zero_point_kJ_mol": 1.1, "entropy_at_298_K_J_mol_K": -176.1, "parting": ["Pt–Cl 2.70 Å, order 0.35", "H–O 1.05 Å, order 0.73"], "forming": ["Pt–O 2.13 Å, order 0.34", "H–Cl 1.80 Å, order 0.30"], "charge_on_the_first_reactants_atoms_e": -0.05, "structure_Å": "Pt 0.00 0.00 0.00; C -0.41 -1.84 -0.39; O -0.69 -2.91 -0.57; C -0.02 0.58 -1.77; O -0.05 0.97 -2.83; Cl 0.48 2.17 0.54; Cl -2.39 -0.17 1.24; O 0.82 -0.58 1.89; C 0.49 -0.22 3.03; H 1.23 -0.35 3.84; O -0.62 0.28 3.41; H -1.34 0.24 2.65"}], "lowest_complexes_found": [{"what": "the reactants' complex", "enthalpy_over_the_free_reactants_at_298_K_kJ_mol": {"ωB97M-V": -38.1, "PW6B95-D3(BJ)": -33.4, "PBE0-D3(BJ)": -36.1, "r²SCAN-D4": -34.8, "range": "4.7 kJ/mol, 13% of their mean size", "signs": "agree"}, "entropy_at_298_K_J_mol_K": -142.5, "parting": ["Pt–Cl 2.30 Å, order 0.73", "H–O 0.99 Å, order 0.90"], "forming": ["Pt–O 3.23 Å, order 0.04", "H–Cl 2.23 Å, order 0.11"], "charge_on_the_first_reactants_atoms_e": 0.05}, {"what": "the products' complex", "enthalpy_over_the_free_reactants_at_298_K_kJ_mol": {"ωB97M-V": 12.2, "PW6B95-D3(BJ)": 16.2, "PBE0-D3(BJ)": 15.9, "r²SCAN-D4": 7.8, "range": "8.4 kJ/mol, 64% of their mean size", "signs": "agree"}, "entropy_at_298_K_J_mol_K": -151.0, "parting": ["Pt–Cl 3.55 Å, order 0.09", "H–O 1.81 Å, order 0.05"], "forming": ["Pt–O 2.01 Å, order 0.55; summed over that group's 2 donor atoms, 0.60", "H–Cl 1.31 Å, order 0.91"], "charge_on_the_first_reactants_atoms_e": 0.19}]}], "rates": {"°C": [100, 200, 300, 400], "log10_rate_constant_cm3_per_molecule_and_s": {"ωB97M-V": [-20.6, -19.4, -18.6, -18.0], "PW6B95-D3(BJ)": [-21.6, -20.2, -19.3, -18.6], "PBE0-D3(BJ)": [-20.4, -19.3, -18.5, -17.9], "r²SCAN-D4": [-19.2, -18.3, -17.7, -17.2], "CCSD(T)": [-20.9, -19.6, -18.8, -18.2], "range": [2.4, 1.9, 1.6, 1.4]}, "ωB97M-V_log10_chance_per_collision": [-11.1, -10.0, -9.2, -8.7], "ωB97M-V_limited_at_300_°C_by": "a saddle", "ωB97M-V_tunnelling_factor_at_the_highest_saddle": [1.0, 1.0, 1.0, 1.0]}, "run_times": ["search over shapes, conformers and spins, with the learned potential OrbMol-v2, 4 runs (2 to 10 atoms): 10 to 57 s each on 4 vCPUs (AMD EPYC, Intel Xeon).", "ωB97X-D3(BJ) relaxations and vibrations, and single points in four functionals, in PySCF (7 atoms): 2,332 s on 16 vCPUs (AMD EPYC).", "ωB97X-D3(BJ) relaxations and vibrations, and single points in four functionals, in PySCF, 2 runs (2 to 5 atoms): 8 to 63 s each on 4 vCPUs (AMD EPYC).", "ωB97X-D3(BJ) relaxations and vibrations, and single points in four functionals, in PySCF (10 atoms): 1,186 s on 8 vCPUs (AMD EPYC).", "search for a reaction's path, with the learned potential OrbMol-v2, 3 runs (12 atoms): 196 to 846 s each on 16 vCPUs (AMD EPYC, Intel Xeon).", "ωB97X-D3(BJ) saddle search and vibrations, and single points in four functionals, in PySCF, 2 runs (12 atoms): 3,304 to 5,946 s each on 8 vCPUs (AMD EPYC).", "ωB97X-D3(BJ) relaxation of a complex, its vibrations, and single points in four functionals, in PySCF, 2 runs (12 atoms): 2,060 to 2,681 s each on 8 vCPUs (AMD EPYC).", "CCSD(T) in a triple-zeta basis, and MP2 in that and a quadruple-zeta one, in PySCF (12 atoms): 6,760 s on 32 vCPUs (AMD EPYC).", "CCSD(T) in a triple-zeta basis, and MP2 in that and a quadruple-zeta one, in PySCF, 2 runs (7 to 10 atoms): 822 to 3,477 s each on 16 vCPUs (AMD EPYC, Intel Xeon).", "CCSD(T) in a triple-zeta basis, and MP2 in that and a quadruple-zeta one, in PySCF, 2 runs (2 to 5 atoms): 4 to 26 s each on 4 vCPUs (AMD EPYC)."]}